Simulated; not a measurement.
{"material": "Pm-3m NiAl(110) on Fm-3m Tl₂PtCl₆(110)", "family": "metals on semiconductors and insulators", "design": {"substrate": "Tl2PtCl6", "film": "NiAl", "fit": 1}, "method": "One abrupt interface between two stoichiometric slabs in vacuum, at 0 K, with the film strained to the substrate. Indices are on the axes of each space group's standard setting. Each crystal was relaxed beforehand in r²SCAN+rVV10 in VASP. The learned potential PET-MAD ranked its faces and endings, and with D3 chose the arrangement, and but for magnetic metals and some other magnets set the film's thinning and inner displacements and each slab's far face, which DFT holds as they are. r²SCAN+rVV10 in our DFT code (PAW, 480 eV, dipole correction) relaxed up to 6 Å on each side of the interface, and the same atoms of each slab alone, for up to three pairs of endings. The values are those of the pair with the highest work of separation less the cost of its two cuts, which is the potential's less what the bare slabs gain in DFT. Band edges are those of the unstrained bulk crystals in HSE06, plus any spin–orbit shift from r²SCAN in VASP, lined up by the atoms' potentials in each slab's middle, and followed to the interface along any field there.", "check_against_measurements": {"summary": "The barriers were compared with published measurements on 249 pairs, whatever face was measured and with a pair's two barriers related by its measured gap, and were 0.45 eV off for electrons and 0.53 for holes (root mean square), with the largest misses on wide gaps. Their differences between two substrates under one metal beat predicting none, though for electrons only narrowly without the gaps of over 5 eV, but those between two metals on one substrate didn't: they were 0.44 eV off against 0.38, though 70% of those measured at 0.2 eV or more had the right sign. The works were compared with those of 62 pairs, mostly from liquid drops on ceramics or glass and then raised by 28% (the median by which the solid metals' calculated surface energies exceed their liquids' measured surface tensions), and were 0.76 J/m² too high on average, most of all on nitrides, SiC and diamond, and their differences were worse than predicting none (1.04 against 0.54 J/m²). The dipole is unchecked. Where two metals' barriers were calculated to differ by 0.65 eV or more, the measured difference was typically a third of that, so a ranking of metals is the calculation's, and may not hold in real contacts. The 25 electron barriers that were calculated at 0.6 eV or less, with 1.5 eV or more for holes, were 0.5 eV too low on average. About a fifth of the library was added after this comparison: most of its magnets, ordered alloys and semimetals, every crystal of over 24 atoms, and those with Pr, Nd or a noble gas. Eleven electron barriers with those metals, seven of them Cr's, were then 0.77 eV off, or 0.43 without Cr on BN, which was 2.2 eV too low. Three more were stopped unfinished.", "properties": {"electron barrier": {"bar": "missed, with an error in a change of substrate of 0.63 eV, against a bar of 0.40 and 1.31 for predicting no change", "least_change_taken_as_resolved": "0.65 eV"}, "hole barrier": {"bar": "missed, with an error in a change of substrate of 0.80 eV, against a bar of 0.40 and 1.71 for predicting no change", "least_change_taken_as_resolved": "0.8 eV"}}, "failed": {"a barrier's change between two metals on one substrate": "an error of 0.44 eV, against a bar of 0.40 and 0.38 for predicting no change", "work of separation": "an error in a change of 1.04 J/m², against a bar of 0.45 and 0.54 for predicting no change"}}, "known_limit": "Against measurements of liquid metals on crystals with a gap, this method's works of separation did worse than predicting no change. They are those of ideal, clean faces, and can be many times the measured ones, above all on diamond, SiC and nitrides. Our DFT code often warns that a k-mesh, which is shifted off Γ, lacks the crystal's symmetry. For 107 bulk crystals with that warning, the HSE06 gaps were within 0.1 eV of VASP's. Its effect on the slabs is untested.", "warnings": ["Nothing tests how far the two crystals would react in time, or whether this interface could be grown. Other faces, endings or oxygen contents can give very different values."], "caution": "Some of these results are doubtful; see the notes after them.", "substrate": {"formula": "Tl2PtCl6", "space_group": "Fm-3m", "lattice_lengths_A": [9.698, 9.698, 9.698], "face": "(110)", "cells_in_the_ending": 1, "outer_planes_before_relaxing": "Cl₂, Tl₂PtCl₂ at 1.6 Å (the cut goes through a plane of Cl₄, and leaves it partly filled, with Cl₂)", "on_the_relaxed_bare_face": "each element's outermost atom lies at a depth of 0.0 Å for Cl, 1.6 Å for Pt and 1.7 Å for Tl", "hse06_gap_eV": 2.56, "r2scan_rvv10_gap_without_spin_orbit_coupling_eV": 1.67, "spin_orbit_coupling_included": true, "bare_ionisation_energy_eV": 7.73, "bare_electron_affinity_eV": 5.17}, "film": {"formula": "NiAl", "space_group": "Pm-3m", "lattice_lengths_A": [2.857, 2.857, 2.857], "face": "(110)", "cells_in_the_ending": 1, "outer_planes_before_relaxing": "NiAl, NiAl at 2.0 Å", "on_the_relaxed_bare_face": "each element's outermost atom lies at a depth of 0.0 Å for Al and 0.2 Å for Ni", "note": "The lattice lengths are the unstrained crystal's, and the bare levels the strained film's.", "bare_work_function_eV": 4.89}, "fit": "6 cells of NiAl(110) on 1 of Tl₂PtCl₆(110), with [1-12] along [1-10], in 66.5 Å² and 126 atoms; the film is strained by −2.0% and −2.0% in the plane and +1.2% along its normal", "values": {"electron_barrier_eV": 0.82, "hole_barrier_eV": 1.74, "work_of_separation_J_per_m2": 0.44, "shortest_distance_across_A": 2.33, "interface_dipole_eV": -1.1}, "standard_errors": {}, "definitions": {"electron_barrier_eV": "The substrate's conduction edge less the Fermi level.", "hole_barrier_eV": "The Fermi level less the substrate's valence edge.", "work_of_separation_J_per_m2": "The energy to part the interface into two relaxed slabs, with the film still strained.", "shortest_distance_across_A": "The shortest distance between an atom of the substrate and one of the film.", "interface_dipole_eV": "How far joining raises the film's levels against the substrate's, from where a common vacuum level puts them."}, "search": ["the learned potential PET-MAD, with D3's dispersion, relaxed 32 placings, and has a work of separation of 0.46 J/m² for this one", "Tl₂PtCl₆ ends, before relaxing and in one cell of its face, in Cl₂, Tl₂PtCl₂ at 1.6 Å (the cut goes through a plane of Cl₄, and leaves it partly filled, with Cl₂)", "NiAl ends, before relaxing and in one cell of its face, in NiAl, NiAl at 2.0 Å"], "other_endings": [], "bonding": "shortest distance across 2.33 Å (Al–Cl, the film's atom first); contacts within 1.17 times their covalent radii and 0.7 Å of both atoms' shortest: Al–Cl 3.0 per nm² at 2.33–2.36 Å, Ni–Cl 3.0 per nm² at 2.36–2.43 Å", "structure": {"cell_A": [[6.857, 0.0, 0.0], [0.0, 9.698, 0.0], [0.0, 0.0, 48.0]], "symbols": "Cl Cl Tl Tl Pt Cl Cl Cl Cl Cl Cl Tl Tl Pt Cl Cl Cl Cl Cl Cl Tl Tl Pt Cl Cl Cl Cl Cl Cl Tl Tl Pt Cl Cl Cl Cl Cl Cl Tl Tl Pt Cl Cl Cl Cl Cl Cl Tl Tl Pt Cl Cl Cl Cl Ni Al Ni Al Ni Al Ni Al Ni Al Ni Al Ni Al Ni Al Ni Al Ni Al Ni Al Ni Al Ni Al Ni Al Ni Al Ni Al Ni Al Ni Al Ni Al Ni Al Ni Al Ni Al Ni Al Ni Al Ni Al Ni Al Ni Al Ni Al Ni Al Ni Al Ni Al Ni Al Ni Al Ni Al Ni Al Ni Al", "substrate_atoms": 54, "positions_from_the_learned_potential_A": [[1.77, 4.83, 7.44], [5.08, 4.84, 7.43], [0.0, 7.18, 9.12], [0.01, 2.53, 9.14], [3.43, 4.85, 9.06], [3.43, 2.51, 9.09], [3.42, 7.18, 9.07], [5.07, 4.85, 10.73], [1.78, 4.85, 10.74], [5.2, 9.7, 10.92], [1.65, 0.0, 10.91], [3.43, 2.43, 12.55], [3.43, 7.27, 12.54], [6.86, 9.7, 12.56], [0.0, 7.37, 12.56], [6.86, 2.33, 12.56], [1.65, 0.0, 14.21], [5.21, 0.0, 14.21], [1.78, 4.85, 14.35], [5.07, 4.85, 14.35], [0.0, 7.27, 15.99], [0.0, 2.42, 15.99], [3.43, 4.85, 15.99], [3.43, 2.52, 15.99], [3.43, 7.18, 15.99], [5.07, 4.85, 17.64], [1.78, 4.85, 17.64], [5.21, 0.0, 17.78], [1.65, 0.0, 17.78], [3.43, 2.42, 19.42], [3.43, 7.27, 19.42], [0.0, 0.0, 19.42], [0.0, 7.37, 19.42], [0.0, 2.33, 19.42], [1.65, 0.0, 21.07], [5.21, 0.0, 21.07], [1.78, 4.85, 21.21], [5.07, 4.85, 21.21], [6.85, 7.29, 22.68], [6.85, 2.41, 22.68], [3.43, 4.84, 22.86], [3.42, 2.51, 22.87], [3.43, 7.18, 22.88], [5.08, 4.82, 24.53], [1.76, 4.82, 24.52], [5.12, 0.03, 24.82], [1.62, 0.05, 24.59], [3.39, 2.46, 26.0], [3.44, 7.21, 25.96], [0.03, 9.68, 26.34], [0.02, 7.34, 26.27], [6.85, 2.32, 26.51], [1.84, 9.59, 27.86], [5.34, 9.56, 28.21], [2.44, 5.68, 40.4], [2.44, 8.11, 40.57], [1.3, 7.3, 38.41], [3.59, 6.49, 38.46], [2.44, 5.68, 36.42], [2.44, 8.11, 36.41], [1.3, 7.3, 34.38], [3.59, 6.49, 34.39], [2.45, 5.68, 32.39], [2.44, 8.09, 32.35], [1.29, 7.28, 30.43], [3.58, 6.48, 30.23], [2.44, 0.83, 40.4], [2.44, 3.26, 40.57], [1.3, 2.45, 38.41], [3.59, 1.64, 38.46], [2.44, 0.83, 36.42], [2.44, 3.26, 36.41], [1.3, 2.44, 34.37], [3.58, 1.64, 34.38], [2.44, 0.83, 32.36], [2.44, 3.27, 32.35], [1.31, 2.48, 30.4], [3.58, 1.69, 30.3], [4.73, 7.3, 40.4], [4.73, 0.03, 40.57], [3.59, 8.91, 38.41], [5.87, 8.11, 38.46], [4.73, 7.3, 36.42], [4.73, 0.02, 36.41], [3.59, 8.92, 34.37], [5.88, 8.11, 34.37], [4.74, 7.3, 32.37], [4.74, 0.03, 32.34], [3.59, 8.91, 30.45], [5.88, 8.04, 30.19], [4.73, 2.45, 40.4], [4.73, 4.88, 40.57], [3.59, 4.07, 38.41], [5.87, 3.26, 38.46], [4.73, 2.45, 36.42], [4.73, 4.87, 36.41], [3.58, 4.07, 34.38], [5.87, 3.26, 34.38], [4.74, 2.45, 32.38], [4.73, 4.87, 32.34], [3.59, 4.08, 30.39], [5.88, 3.27, 30.2], [0.16, 8.91, 40.4], [0.16, 1.64, 40.57], [5.87, 0.83, 38.41], [1.3, 0.02, 38.46], [0.16, 8.91, 36.42], [0.16, 1.64, 36.41], [5.88, 0.84, 34.36], [1.29, 0.02, 34.37], [0.16, 8.91, 32.29], [0.15, 1.64, 32.31], [5.87, 0.84, 30.34], [1.33, 0.04, 30.17], [0.16, 4.07, 40.4], [0.16, 6.49, 40.57], [5.87, 5.68, 38.41], [1.3, 4.87, 38.46], [0.16, 4.07, 36.42], [0.16, 6.49, 36.41], [5.87, 5.69, 34.38], [1.3, 4.87, 34.39], [0.15, 4.07, 32.38], [0.16, 6.48, 32.35], [5.87, 5.67, 30.39], [1.31, 4.88, 30.21]], "relaxed_positions_A": [[1.77, 4.83, 7.44], [5.08, 4.84, 7.43], [0.0, 7.18, 9.12], [0.01, 2.53, 9.14], [3.43, 4.85, 9.06], [3.43, 2.51, 9.09], [3.42, 7.18, 9.07], [5.07, 4.85, 10.73], [1.78, 4.85, 10.74], [5.2, 9.7, 10.92], [1.65, 0.0, 10.91], [3.43, 2.43, 12.55], [3.43, 7.27, 12.54], [6.86, 9.7, 12.56], [0.0, 7.37, 12.56], [6.86, 2.33, 12.56], [1.65, 0.0, 14.21], [5.21, 0.0, 14.21], [1.78, 4.85, 14.35], [5.07, 4.85, 14.35], [0.0, 7.27, 15.99], [0.0, 2.42, 15.99], [3.43, 4.85, 15.99], [3.43, 2.52, 15.99], [3.43, 7.18, 15.99], [5.07, 4.85, 17.64], [1.78, 4.85, 17.64], [5.21, 0.0, 17.78], [1.65, 0.0, 17.78], [3.43, 2.42, 19.42], [3.43, 7.27, 19.42], [0.0, 0.0, 19.42], [0.0, 7.37, 19.42], [0.0, 2.33, 19.42], [1.65, 0.0, 21.07], [5.21, 0.0, 21.07], [1.78, 4.85, 21.21], [5.07, 4.85, 21.21], [6.89, 7.39, 22.93], [6.89, 2.31, 22.92], [3.43, 4.84, 22.84], [3.43, 2.52, 22.82], [3.43, 7.17, 22.83], [5.06, 4.83, 24.51], [1.77, 4.84, 24.49], [5.14, 0.05, 24.79], [1.86, 0.04, 24.41], [3.27, 2.3, 25.92], [3.3, 7.42, 25.87], [-0.07, 9.7, 26.39], [-0.06, 7.37, 26.3], [6.7, 2.32, 26.58], [1.69, 9.63, 27.91], [5.05, 9.39, 28.58], [2.46, 5.69, 40.51], [2.46, 8.11, 40.67], [1.32, 7.3, 38.51], [3.6, 6.49, 38.56], [2.46, 5.69, 36.52], [2.46, 8.11, 36.51], [1.32, 7.3, 34.44], [3.6, 6.5, 34.46], [2.46, 5.67, 32.44], [2.47, 8.11, 32.41], [1.31, 7.27, 30.51], [3.59, 6.48, 30.3], [2.46, 0.84, 40.51], [2.46, 3.26, 40.67], [1.32, 2.45, 38.51], [3.6, 1.65, 38.56], [2.46, 0.84, 36.52], [2.46, 3.26, 36.51], [1.32, 2.45, 34.44], [3.6, 1.64, 34.46], [2.47, 0.83, 32.39], [2.46, 3.27, 32.43], [1.33, 2.49, 30.5], [3.58, 1.72, 30.36], [4.75, 7.3, 40.51], [4.75, 0.03, 40.67], [3.6, 8.92, 38.51], [5.89, 8.11, 38.56], [4.75, 7.3, 36.52], [4.75, 0.03, 36.51], [3.6, 8.92, 34.46], [5.9, 8.12, 34.45], [4.75, 7.3, 32.42], [4.76, 0.03, 32.45], [3.63, 8.95, 30.51], [5.92, 8.01, 30.28], [4.75, 2.46, 40.51], [4.75, 4.88, 40.67], [3.6, 4.07, 38.51], [5.89, 3.26, 38.56], [4.75, 2.45, 36.52], [4.75, 4.88, 36.51], [3.6, 4.07, 34.46], [5.89, 3.26, 34.46], [4.76, 2.45, 32.42], [4.74, 4.87, 32.42], [3.6, 4.08, 30.48], [5.89, 3.27, 30.23], [0.18, 8.92, 40.51], [0.18, 1.65, 40.67], [5.89, 0.84, 38.51], [1.32, 0.03, 38.56], [0.18, 8.92, 36.52], [0.17, 1.65, 36.51], [5.9, 0.84, 34.46], [1.31, 0.02, 34.44], [0.18, 8.91, 32.34], [0.18, 1.64, 32.4], [5.86, 0.86, 30.47], [1.34, 0.04, 30.21], [0.18, 4.07, 40.51], [0.18, 6.5, 40.67], [5.89, 5.69, 38.51], [1.32, 4.88, 38.56], [0.18, 4.07, 36.52], [0.17, 6.49, 36.51], [5.88, 5.69, 34.45], [1.32, 4.87, 34.47], [0.17, 4.07, 32.42], [0.18, 6.48, 32.43], [5.88, 5.65, 30.48], [1.32, 4.88, 30.22]], "largest_force_eV_per_A": 0.056}, "notes_on_the_results": {"warnings": ["Tl₂PtCl₆'s bare levels, and so the dipole, are those of its partly filled plane, and may be far from a real surface's. So may the line-up, where the crystals hardly bond."]}, "run_times": ["structure search with the learned potential PET-MAD and D3 (126 atoms): 372 s on 16 vCPUs (AMD EPYC).", "r²SCAN+rVV10 potentials and edges of a bulk crystal in our DFT code (9 atoms): 7 s on 16 vCPUs (AMD EPYC).", "HSE06 band edges of a bulk crystal in our DFT code (9 atoms): 12 s on 16 vCPUs (AMD EPYC).", "r²SCAN+rVV10 relaxation of a slab in our DFT code, 3 runs (54 to 126 atoms): 66 to 1,053 s each on 16 vCPUs (Intel Xeon).", "r²SCAN+rVV10 single point of a slab in our DFT code, 3 runs (54 to 126 atoms): 76 to 569 s each on 16 vCPUs (Intel Xeon)."]}